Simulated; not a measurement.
{"series": "Selective deposition: GaMe₃ [trimethylgallium] on a layer of BuSH [butanethiol] on each surface", "what_changes": "the surface", "about": "These values are gathered from the members' own records, and the series may have further members that aren't given here. A pair of members is compared in the methods that have both. The methods disagree on it if two put it in opposite orders, each by more than any stated margin, and it's otherwise too close to tell if one is within that margin. Signs are counted likewise. A percentage is null where the mean size is within the margin. Agreement between methods doesn't show that they're right.", "quantities": [{"quantity": "the whole precursor's adsorption energy on the full layer, in eV", "methods_and_checks": ["Plane-wave PAW DFT on slabs in the DFT code. Learned potentials proposed the structures, r²SCAN+rVV10 converged them, and any other method is a single point on those. Energies have no zero-point terms. Each member has the fastest of its searched reactions, by transition-state theory at 250 °C and 10 Pa, so the sort can change along the series. A product can fall back until its by-product leaves, or until a further step uses it up, which is assumed to take a second. An H atom that splits off an arriving molecule on a metal is assumed not to return. The layer is one packing in a small periodic cell, on an ideal slab, and a missing molecule repeats in every cell. A real layer has a range of gaps, and boundaries and dirt, and can spread aside to make room. A co-reactant can also change it, as by hydrolysing a silane's remaining ligands. So these numbers don't say whether a real film grows. No barrier in a layer has been checked against a measurement. Forty cases on layers were searched again, from another seed and with twice the effort. In r²SCAN+rVV10, 76 bound states moved by 0.06 eV on average (5% of the binding), and three were lower by 0.2 to 0.9 eV. 126 reactions' tops moved by 0.15 eV (13% of their mean distance from the gas's level): 12 were lower by 0.2 to 1.3 eV, and 14 higher by 0.2 to 1.0. So the fastest rate at 250 °C moved over a hundredfold on 17 of 75 faces. Both searches share their potentials and their rules for sites, and can miss the same path. These are calculated steps on ideal slabs, and no forecast of whether or where a film grows, even where the methods agree. A rule that we built on such steps called 22 of 50 published cases of selective deposition rightly (44%), where always saying “no selectivity” gets 25."], "members": [{"member": "amorphous HfO₂ with 6.7 OH per nm²", "r²SCAN+rVV10": -0.97, "rev-vdW-DF2": -0.83, "optB88-vdW": -1.03, "HSE06-D3(BJ)": -1.04, "ωB97M-V": -0.97}, {"member": "bare TiN(100)", "r²SCAN+rVV10": -0.38, "rev-vdW-DF2": -0.32, "optB88-vdW": -0.47}]}, {"quantity": "the energy of the fastest reaction's top on the full layer, from the reactants, in eV"}, {"quantity": "the whole precursor's adsorption energy on the layer with one molecule missing, in eV", "methods_and_checks": ["Plane-wave PAW DFT on slabs in the DFT code. Learned potentials proposed the structures, r²SCAN+rVV10 converged them, and any other method is a single point on those. Energies have no zero-point terms. Each member has the fastest of its searched reactions, by transition-state theory at 250 °C and 10 Pa, so the sort can change along the series. A product can fall back until its by-product leaves, or until a further step uses it up, which is assumed to take a second. An H atom that splits off an arriving molecule on a metal is assumed not to return. The layer is one packing in a small periodic cell, on an ideal slab, and a missing molecule repeats in every cell. A real layer has a range of gaps, and boundaries and dirt, and can spread aside to make room. A co-reactant can also change it, as by hydrolysing a silane's remaining ligands. So these numbers don't say whether a real film grows. No barrier in a layer has been checked against a measurement. Forty cases on layers were searched again, from another seed and with twice the effort. In r²SCAN+rVV10, 76 bound states moved by 0.06 eV on average (5% of the binding), and three were lower by 0.2 to 0.9 eV. 126 reactions' tops moved by 0.15 eV (13% of their mean distance from the gas's level): 12 were lower by 0.2 to 1.3 eV, and 14 higher by 0.2 to 1.0. So the fastest rate at 250 °C moved over a hundredfold on 17 of 75 faces. Both searches share their potentials and their rules for sites, and can miss the same path. These are calculated steps on ideal slabs, and no forecast of whether or where a film grows, even where the methods agree. A rule that we built on such steps called 22 of 50 published cases of selective deposition rightly (44%), where always saying “no selectivity” gets 25."], "members": [{"member": "amorphous HfO₂ with 6.7 OH per nm²", "r²SCAN+rVV10": -0.99, "rev-vdW-DF2": -0.82, "optB88-vdW": -1.02, "HSE06-D3(BJ)": -1.06, "ωB97M-V": -1.04}, {"member": "bare TiN(100)", "r²SCAN+rVV10": -0.42, "rev-vdW-DF2": -0.37, "optB88-vdW": -0.54}]}, {"quantity": "the energy of the fastest reaction's top on the layer with one molecule missing, from the reactants, in eV"}]}